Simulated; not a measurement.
{"material": "Pm-3m SrTiO₃(110) on Cc Cu₂SnS₃(010)", "family": "junctions of semiconductors and insulators", "design": {"substrate": "Cu2SnS3", "film": "SrTiO3", "fit": 1}, "method": "One abrupt interface between two stoichiometric slabs in vacuum, at 0 K, with the film strained to the substrate. Indices are on the axes of each space group's standard setting. Each crystal was relaxed beforehand in r²SCAN+rVV10 in VASP. The learned potential PET-MAD ranked its faces and endings, and with D3 chose the arrangement, and but for magnetic metals and some other magnets set the film's thinning and inner displacements and each slab's far face, which DFT holds as they are. r²SCAN+rVV10 in our DFT code (PAW, 480 eV, dipole correction) relaxed up to 6 Å on each side of the interface, and the same atoms of each slab alone, for up to three pairs of endings. The values are those of the pair with the highest work of separation less the cost of its two cuts, which is the potential's less what the bare slabs gain in DFT. Band edges are those of the unstrained bulk crystals in HSE06, plus any spin–orbit shift from r²SCAN in VASP, lined up by the atoms' potentials in each slab's middle, and followed to the interface along any field there.", "check_against_measurements": {"summary": "The valence offsets were compared with published measurements on 103 pairs, whatever face was measured, and the conduction offsets on 40, many of them derived from measured gaps. They were 0.91 and 0.93 eV off (root mean square). Half of the valence offsets were within 0.38 eV, but 19 missed by over 1 eV, and the worst by 3.9 eV. Sorted afterwards, those with a face that is said to be made neutral by a partly filled plane, or with a warning of a field, did no better than predicting no change, and those with a gap of over 6 eV were about 1.2 eV off. The work and the dipole are unchecked. About a fifth of the library was added after this comparison: most of its magnets, ordered alloys and semimetals, every crystal of over 24 atoms, and those with Pr, Nd or a noble gas.", "properties": {"valence offset": {"bar": "missed, with a mean error in a change of 0.92 eV, against a bar of 0.35 and 1.76 for predicting no change", "least_change_taken_as_resolved": "0.95 eV"}, "conduction offset": {"bar": "missed, with a mean error in a change of 0.70 eV, against a bar of 0.35 and 1.42 for predicting no change", "least_change_taken_as_resolved": "0.95 eV"}}}, "known_limit": "Our DFT code often warns that a k-mesh, which is shifted off Γ, lacks the crystal's symmetry. For 107 bulk crystals with that warning, the HSE06 gaps were within 0.1 eV of VASP's. Its effect on the slabs is untested.", "warnings": ["Nothing tests how far the two crystals would react in time, or whether this interface could be grown. Other faces, endings or oxygen contents can give very different values."], "caution": "Some of these results are doubtful; see the notes after them.", "substrate": {"formula": "Cu2SnS3", "space_group": "Cc", "lattice_lengths_A": [6.613, 11.466, 6.634], "face": "(010)", "cells_in_the_ending": 1, "outer_planes_before_relaxing": "CuSnS₂, Cu₂S₂ at 1.9 Å", "on_the_relaxed_bare_face": "each element's outermost atom lies at a depth of 0.0 Å for S, 0.7 Å for Cu and 0.8 Å for Sn", "hse06_gap_eV": 0.6, "r2scan_rvv10_gap_without_spin_orbit_coupling_eV": 0.04, "spin_orbit_coupling_included": true, "bare_ionisation_energy_eV": 5.62, "bare_electron_affinity_eV": 5.01}, "film": {"formula": "SrTiO3", "space_group": "Pm-3m", "lattice_lengths_A": [3.902, 3.902, 3.902], "face": "(110)", "cells_in_the_ending": 1, "outer_planes_before_relaxing": "O, SrTiO at 1.4 Å, O₂ at 2.8 Å (the cut goes through a plane of O₂, and leaves it partly filled, with O)", "on_the_relaxed_bare_face": "each element's outermost atom lies at a depth of 0.0 Å for O, 1.0 Å for Ti and 1.1 Å for Sr", "note": "The lattice lengths are the unstrained crystal's, and the bare levels the strained film's.", "hse06_gap_eV": 3.34, "r2scan_rvv10_gap_without_spin_orbit_coupling_eV": 2.27, "spin_orbit_coupling_included": true, "bare_ionisation_energy_eV": 7.37, "bare_electron_affinity_eV": 4.04}, "fit": "2 cells of SrTiO₃(110) on 1 of Cu₂SnS₃(010), with [1-1-1] along [100], in 41.3 Å² and 118 atoms; the film is strained by −1.8% and −2.2% in the plane and +1.4% along its normal", "values": {"valence_offset_eV": -2.58, "conduction_offset_eV": 0.15, "work_of_separation_J_per_m2": 1.16, "shortest_distance_across_A": 2.14, "interface_dipole_eV": -0.82, "alignment": "straddling (type I), with the lower conduction edge in Cu₂SnS₃ and the higher valence edge in Cu₂SnS₃"}, "standard_errors": {"valence_offset_eV": 0.2, "conduction_offset_eV": 0.2, "interface_dipole_eV": 0.2}, "definitions": {"valence_offset_eV": "The film's valence edge less the substrate's.", "conduction_offset_eV": "The film's conduction edge less the substrate's.", "work_of_separation_J_per_m2": "The energy to part the interface into two relaxed slabs, with the film still strained.", "shortest_distance_across_A": "The shortest distance between an atom of the substrate and one of the film.", "interface_dipole_eV": "How far joining raises the film's levels against the substrate's, from where a common vacuum level puts them.", "standard_errors": "Rough allowances for tied endings, a field in a slab, charge in r²SCAN's bands or a semimetal's gap on the k-mesh. They aren't statistical, and leave out the method's own error."}, "search": ["the learned potential PET-MAD, with D3's dispersion, relaxed 32 placings of 2 pairs of endings, and has a work of separation of 1.26 J/m² for this one", "Cu₂SnS₃ ends, before relaxing and in one cell of its face, in CuSnS₂, Cu₂S₂ at 1.9 Å", "SrTiO₃ ends, before relaxing and in one cell of its face, in O, SrTiO at 1.4 Å, O₂ at 2.8 Å (the cut goes through a plane of O₂, and leaves it partly filled, with O)"], "other_endings": ["in the same DFT with Cu₂SnS₃ ending in CuS, CuSnS₂ at 2.0 Å (the cut goes through a plane of Cu₂S₂, and leaves it partly filled, with CuS), which ranks 0.42 J/m² behind: valence offset −1.76 eV, conduction offset +0.98 eV, dipole −0.18 eV and work of separation 0.76 J/m², with a bare ionisation energy of 5.80 eV for Cu₂SnS₃ and O–Cu nearest across (its joined cell's furthest atom, of Cu, moved 2.17 Å; less sure, for a rearranged joined cell)"], "bonding": "shortest distance across 2.14 Å (O–Sn, the film's atom first); contacts within 1.17 times their covalent radii and 0.7 Å of both atoms' shortest: O–Sn 4.8 per nm² at 2.14 Å, Ti–S 4.8 per nm² at 2.82–2.84 Å, Sr–S 9.7 per nm² at 3.00–3.38 Å", "structure": {"cell_A": [[6.613, 0.0, 0.0], [2.225, 6.25, 0.0], [0.0, 0.0, 56.0]], "symbols": "Cu S S Sn S Cu Cu S Sn S S Cu Cu S S Sn S Cu Cu S Sn S S Cu Cu S S Sn S Cu Cu S Sn S S Cu Cu S S Sn S Cu Cu S Sn S S Cu O Sr Ti O O O Sr Ti O O O Sr Ti O O O Sr Ti O O O Sr Ti O O O Sr Ti O O O Sr Ti O O O Sr Ti O O O Sr Ti O O O Sr Ti O O O Sr Ti O O O Sr Ti O O O Sr Ti O O O Sr Ti O O", "substrate_atoms": 48, "positions_from_the_learned_potential_A": [[0.35, 0.28, 8.04], [6.77, 2.39, 7.37], [4.48, 5.66, 7.31], [4.72, 3.4, 7.99], [7.67, 5.45, 9.28], [7.72, 3.14, 9.32], [5.48, 6.21, 9.31], [3.24, 2.29, 9.51], [2.3, 6.19, 11.19], [6.59, 2.45, 11.24], [4.59, 5.48, 11.3], [4.39, 3.19, 11.29], [3.28, 0.07, 13.2], [3.48, 2.35, 13.24], [7.7, 5.59, 13.3], [1.2, 3.09, 13.33], [4.4, 5.46, 15.0], [4.47, 3.18, 15.11], [0.05, 0.06, 15.14], [6.59, 2.34, 15.26], [5.61, 6.21, 16.93], [3.29, 2.46, 16.96], [7.9, 5.48, 17.02], [7.7, 3.2, 17.06], [6.59, 0.07, 18.93], [6.79, 2.35, 18.97], [4.4, 5.59, 19.03], [4.5, 3.09, 19.06], [7.7, 5.46, 20.73], [1.17, 3.18, 20.85], [3.36, 0.06, 20.88], [3.28, 2.34, 20.99], [2.31, 6.21, 22.66], [6.59, 2.46, 22.69], [4.6, 5.48, 22.75], [4.4, 3.2, 22.79], [3.28, 0.06, 24.68], [3.49, 2.32, 24.67], [7.69, 5.6, 24.74], [1.22, 3.09, 24.8], [4.34, 5.41, 26.4], [4.44, 3.14, 26.56], [0.04, 0.07, 26.59], [6.57, 2.35, 26.71], [5.32, 6.12, 28.48], [3.42, 2.37, 28.47], [7.79, 5.56, 28.45], [1.51, 3.41, 27.96], [5.38, 3.81, 48.69], [5.58, 1.61, 47.56], [6.53, 4.62, 47.67], [3.58, 0.19, 47.84], [7.95, 5.63, 46.29], [5.77, 4.08, 46.11], [3.41, 0.07, 44.78], [0.08, 0.05, 44.83], [5.66, 1.67, 44.82], [5.65, 4.0, 43.42], [7.86, 5.56, 43.42], [5.64, 1.65, 42.02], [6.76, 4.78, 42.02], [3.43, 0.09, 42.02], [7.86, 5.56, 40.62], [5.65, 4.0, 40.62], [3.43, 0.09, 39.22], [0.13, 0.09, 39.22], [5.64, 1.65, 39.22], [5.65, 4.0, 37.82], [7.86, 5.56, 37.82], [5.64, 1.65, 36.42], [6.76, 4.78, 36.42], [3.43, 0.09, 36.42], [7.84, 5.56, 34.97], [5.65, 3.98, 35.05], [3.44, 0.1, 33.7], [0.1, 0.09, 33.63], [5.68, 1.68, 33.6], [5.73, 4.15, 32.33], [8.0, 5.6, 32.13], [5.75, 1.72, 30.3], [6.68, 4.77, 30.92], [3.76, 0.32, 30.8], [5.4, 4.31, 29.64], [0.96, 0.68, 48.69], [3.38, 4.73, 47.56], [2.12, 1.49, 47.67], [1.38, 3.32, 47.84], [3.53, 2.5, 46.29], [1.35, 0.96, 46.11], [1.22, 3.2, 44.78], [4.5, 3.18, 44.83], [3.47, 4.79, 44.82], [1.23, 0.87, 43.42], [3.44, 2.44, 43.42], [3.45, 4.78, 42.02], [2.34, 1.65, 42.02], [1.24, 3.22, 42.02], [3.44, 2.44, 40.62], [1.23, 0.87, 40.62], [1.24, 3.22, 39.22], [4.55, 3.22, 39.22], [3.45, 4.78, 39.22], [1.23, 0.87, 37.82], [3.44, 2.44, 37.82], [3.45, 4.78, 36.42], [2.34, 1.65, 36.42], [1.24, 3.22, 36.42], [3.44, 2.41, 34.97], [1.22, 0.87, 35.05], [1.22, 3.21, 33.68], [4.53, 3.2, 33.63], [3.47, 4.79, 33.67], [1.4, 0.9, 32.33], [3.53, 2.56, 32.13], [3.34, 4.7, 30.89], [2.3, 1.6, 30.93], [1.2, 3.19, 30.79], [1.43, 0.53, 29.65]], "relaxed_positions_A": [[0.35, 0.28, 8.04], [6.77, 2.39, 7.37], [4.48, 5.66, 7.31], [4.72, 3.4, 7.99], [7.67, 5.45, 9.28], [7.72, 3.14, 9.32], [5.48, 6.21, 9.31], [3.24, 2.29, 9.51], [2.3, 6.19, 11.19], [6.59, 2.45, 11.24], [4.59, 5.48, 11.3], [4.39, 3.19, 11.29], [3.28, 0.07, 13.2], [3.48, 2.35, 13.24], [7.7, 5.59, 13.3], [1.2, 3.09, 13.33], [4.4, 5.46, 15.0], [4.47, 3.18, 15.11], [0.05, 0.06, 15.14], [6.59, 2.34, 15.26], [5.61, 6.21, 16.93], [3.29, 2.46, 16.96], [7.9, 5.48, 17.02], [7.7, 3.2, 17.06], [6.59, 0.07, 18.93], [6.79, 2.35, 18.97], [4.4, 5.59, 19.03], [4.5, 3.09, 19.06], [7.7, 5.46, 20.73], [1.17, 3.18, 20.85], [3.36, 0.06, 20.88], [3.28, 2.34, 20.99], [2.31, 6.21, 22.66], [6.59, 2.46, 22.69], [4.6, 5.48, 22.75], [4.4, 3.2, 22.79], [3.29, 0.05, 24.68], [3.5, 2.32, 24.68], [7.69, 5.59, 24.75], [1.23, 3.09, 24.78], [4.34, 5.41, 26.41], [4.44, 3.15, 26.58], [0.04, 0.08, 26.59], [6.59, 2.36, 26.71], [5.33, 6.12, 28.47], [3.43, 2.38, 28.5], [7.8, 5.57, 28.47], [1.54, 3.43, 27.91], [5.38, 3.81, 48.72], [5.58, 1.61, 47.59], [6.54, 4.62, 47.7], [3.58, 0.19, 47.88], [7.95, 5.63, 46.33], [5.77, 4.08, 46.14], [3.41, 0.08, 44.81], [0.08, 0.06, 44.86], [5.66, 1.67, 44.85], [5.65, 4.0, 43.45], [7.86, 5.56, 43.45], [5.65, 1.66, 42.05], [6.76, 4.78, 42.05], [3.44, 0.09, 42.05], [7.86, 5.56, 40.65], [5.65, 4.0, 40.65], [3.44, 0.09, 39.26], [0.13, 0.09, 39.26], [5.65, 1.66, 39.26], [5.65, 4.0, 37.86], [7.86, 5.56, 37.86], [5.65, 1.66, 36.46], [6.76, 4.78, 36.46], [3.44, 0.09, 36.46], [7.84, 5.58, 35.02], [5.66, 3.99, 35.08], [3.45, 0.11, 33.71], [0.11, 0.09, 33.66], [5.68, 1.69, 33.63], [5.7, 4.16, 32.35], [8.0, 5.57, 32.19], [5.77, 1.74, 30.26], [6.68, 4.77, 30.95], [3.79, 0.34, 30.87], [5.39, 4.35, 29.67], [0.96, 0.68, 48.72], [3.39, 4.74, 47.59], [2.12, 1.5, 47.7], [1.38, 3.32, 47.88], [3.54, 2.5, 46.33], [1.35, 0.96, 46.14], [1.22, 3.2, 44.81], [4.5, 3.18, 44.86], [3.47, 4.79, 44.85], [1.23, 0.88, 43.45], [3.44, 2.44, 43.45], [3.45, 4.78, 42.05], [2.34, 1.66, 42.05], [1.24, 3.22, 42.05], [3.44, 2.44, 40.65], [1.23, 0.88, 40.65], [1.24, 3.22, 39.26], [4.55, 3.22, 39.26], [3.45, 4.78, 39.26], [1.23, 0.88, 37.86], [3.44, 2.44, 37.86], [3.45, 4.78, 36.46], [2.34, 1.66, 36.46], [1.24, 3.22, 36.46], [3.45, 2.42, 35.02], [1.22, 0.89, 35.08], [1.23, 3.21, 33.7], [4.53, 3.2, 33.66], [3.47, 4.8, 33.72], [1.4, 0.87, 32.36], [3.49, 2.57, 32.19], [3.33, 4.69, 30.93], [2.31, 1.58, 30.95], [1.19, 3.19, 30.82], [1.46, 0.51, 29.68]], "largest_force_eV_per_A": 0.027}, "notes_on_the_results": {"warnings": ["r²SCAN all but closes Cu₂SnS₃'s gap, so its edges are less sure.", "The slab of SrTiO₃ carries a field, by which its levels are put 0.14 eV lower at the interface than in its middle. The values are less sure for that.", "SrTiO₃'s bare levels, and so the dipole, are those of its partly filled plane, and may be far from a real surface's. So may the line-up, where the crystals hardly bond.", "In r²SCAN's narrower gaps the two crystals' bands overlap, so charge that passes between them may make the offsets too small."]}, "run_times": ["structure search with the learned potential PET-MAD and D3 (118 atoms): 294 s on 16 vCPUs (AMD EPYC).", "r²SCAN+rVV10 potentials and edges of a bulk crystal in our DFT code, 2 runs (5 to 12 atoms): 4 to 27 s each on 16 vCPUs (AMD EPYC, Intel Xeon).", "HSE06 band edges of a bulk crystal in our DFT code, 2 runs (5 to 12 atoms): 5 to 27 s each on 16 vCPUs (AMD EPYC, Intel Xeon).", "r²SCAN+rVV10 relaxation of a slab in our DFT code, 5 runs (48 to 118 atoms): 75 to 1,077 s each on 16 vCPUs (AMD EPYC, Intel Xeon).", "r²SCAN+rVV10 single point of a slab in our DFT code, 5 runs (48 to 118 atoms): 27 to 192 s each on 16 vCPUs (AMD EPYC)."]}